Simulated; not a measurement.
{"film": "amorphous In–Ga–Zn oxide (In:Ga:Zn = 3:1:2)", "defect": "one F in place of an O", "series": "F atoms in place of O in amorphous In–Ga–Zn oxide (In:Ga:Zn = 3:1:2), from site to site", "method": "Plane-wave PAW DFT in our DFT code, at the one k-point (¼, ¼, ¼) and at the film's own fixed lattice. r²SCAN found the structures, with the middle of a smooth cutoff at 330 eV in the searches and then at 540 eV. HSE06, DD-PBE0 and HISS are single points at those structures, at 510 eV. DD-PBE0 has 1/ε∞ = 0.26 of exact exchange, by the film's calculated ε∞, and HISS is a double range-separated hybrid. An even number of electrons was relaxed without spin, and then tested for a lower magnetic state in r²SCAN, but not in the hybrids. \"HSE06, relaxed\" is no single point, but has each structure converged again in HSE06. At each charge DFT relaxed starting structures about the site. Where a first round of those gave a form of the wanted sort, with an even number of electrons, a learned potential proposed more. The lowest form of that sort was taken, which needn't be the lowest in the cell. Where hops were searched, it then settled, step by step, into any lower minimum that it reaches with its charge kept, either over less than 0.2 eV or, if that minimum is no hop away, by a way no higher than its lowest hop. The film wasn't annealed about it. At +1 it's the ion F⁻ at the chosen O's site, or within 2.5 Å of it. At −1, r²SCAN searched for a form that traps two further electrons on metals, of which one lies within 4.2 Å of that site or of the ion. Where there is none, or the level (+1/−1) lies over the conduction edge, it's a shallow donor as far as this search shows, and any such trap is at most metastable. Its starts had the ion at or beside its site, so that form and level are for an ion that has had no time to diffuse away. Parting into a neutral vacancy and a distant ion is often lower, and is estimated apart, where both were calculated. That adds the vacancy's formation energy to that of the added ion that is its cell's lowest in r²SCAN, with no interaction or barrier. Charge 0 wasn't searched, since all three traps of one electron that we tested gave it to the band in a larger cell. A hop moves the defect by over 1.5 Å, or changes which anions are bonded to each other. It keeps its charge all the way, and in r²SCAN has a barrier back of at least 0.15 eV. Ways on which the charge leaves for a band weren't aimed at, and don't count. A move of under 2.5 Å counts only if the ion both loses a metal and gains one. Changing places with an O was hardly searched. A hop may only cross the void that it's in, and leaving that can take several times as much, so the lowest doesn't show how mobile it is. Its hops were aimed at places between the film's atoms. Most leave its own site vacant, though an O may move in. Those by way of a second vacancy, which may be far lower, weren't searched. A hop's barrier is r²SCAN's highest saddle over the start, with no zero-point energy or correction for images. Where it has several, those within 0.1 eV of that one were tested too, and some lower ones, as where its prefactor is large. Its rate adds the waiting time over any of them that lengthens the wait by a quarter or more in some method. An untested one may still be the slowest. A rate is along that one way, and counts no time in any minimum but the start. A hop's end may fall further. A single hop may be undone, so these aren't the activation energies of diffusion. Climbing-image nudged elastic bands (NEBs) ran towards the likeliest neighbouring minima. A saddle was sought at each hump, and any that converged was relaxed down both sides, until saddles, or NEBs with no hump, joined the two ends, or a few rounds had run. The lowest hops found are given, with each sort of end in turn. Rates are from harmonic transition-state theory with quantum modes and no thermal expansion, times Skodje and Truhlar's tunnelling factor for a parabolic barrier. A prefactor is one saddle's rate divided by exp(−barrier/kT), so it includes the zero-point energy, which the barrier leaves out. Every method's rate has r²SCAN's prefactor, in which any other mode within 15 cm⁻¹ of zero counts as 15. The modes are the whole cell's, at the lower cutoff. Structures and charges are r²SCAN's. A way that was still unjoined after a few rounds of NEBs was dropped, unless those put it under every joined hop, in which case more were run. In, Ga and Zn count as bonded to O, F or N within 2.65, 2.35 and 2.5 Å, and to Cl within 0.35 more. Two anions are bonded within 2.1 Å, or 2.3 with Cl. A metal's count of O leaves out an added O₂. Its bond to O is broken or made if it passes that length by 0.15 Å on both sides.", "film's_making": "The film is modelled by 7 cubic, periodic and stoichiometric cells of 168 atoms, with no surface and no hydrogen of their own. A learned potential cooled each from a melt, at 10 K/ps from 1,900 to 700 K, at no pressure. 1 more of this film's cells was dropped for beginning to crystallise. r²SCAN relaxed the cells to zero pressure, though a cube keeps a shear stress of about 1 GPa, and aged them: it put a vacancy (neutral, and +2) or a proton at each O, or a hydride beside each metal atom, relaxed, undid that and relaxed again, and kept any form that was over 0.04 eV lower with no O–O or metal–metal bond. A wider search can still find lower ones. A sputtered or ALD film isn't made so, and its structure may differ.", "known_errors": "At 14 sites of seven such defects in two compositions, r²SCAN's search was repeated with about twice the starts and paths. Two, of F and Cl in an O's place, found lower starts and hadn't ended. Of the others' 14 lowest barriers, eight stayed within 0.05 eV, and six fell, by 3 to 23%, so a lower hop is often missed. Converged again in cells four times as large, in r²SCAN at the lower cutoff, 13 barriers moved by 0.06 eV (root mean square; 4% of their mean), and one of them by about 20%. Another, which moves 26 atoms, didn't converge there. At the same structures, 94 r²SCAN barriers, none of them O₂'s, differed in VASP by 0.05 eV (root mean square; 4% of their mean), and the oxide ion's by 9%. Against the RPA at the same structures, 131 barriers of F, Cl, N₂ and the oxide ion differed by 8% in r²SCAN, 4% in HSE06, 5% in DD-PBE0 and 14% in HISS (root mean squares, over their mean of 1.3 eV). These defects' prefactors weren't tested, and nor was the harmonic approximation.", "lab_check": "We know of no measured barrier or rate that is surely this defect's, so these values are unchecked.", "cell": {"atoms": "In36 Ga12 Zn24 O96", "side_Å": 12.97, "film's_density_g/cm³": 6.19}, "site": "cell 1, site 154 (InGaZn2), an O that was chosen at random, apart from its cell's others", "charges": [{"charge": "+1", "start": {"it_is": "a fluoride ion", "its_anions": [{"atom": "F", "its_metals_(and_how_many_O_each_has)": "Ga at 2.00 Å (4 O), Zn at 2.00 Å (3 O), Zn at 2.10 Å (3 O)", "Bader_charge_e": -0.79}]}, "search": "54 relaxations at neighbouring places, 47 NEBs and 46 saddles, some of which may be the same", "hops": [{"hop": "F moves to another place", "its_move_Å": 3.24, "its_metals": {"kept": "none", "lost": "GaZn2", "gained": "In2Zn2"}, "from_its_site_at_the_start_and_the_end_Å": [0.7, 3.9], "an_O_ends_within_1_Å_of_where_it_was": true, "saddles_on_the_way": 1, "film's_change": {"furthest_move": "F by 3.24 Å", "move_over_0.5_Å": "1 F, 3 O, 2 In and 1 Zn", "bonds_broken": "5 In–O and 1 Zn–O", "bonds_made": "4 In–O and 2 Zn–O"}, "saddle": {"its_unstable_mode_moves_most": "O", "its_anions": [{"atom": "F", "its_metals_(and_how_many_O_each_has)": "Zn at 1.96 Å (3 O), Zn at 1.97 Å (3 O)", "Bader_charge_e": -0.78}], "moving_O's_metals": "Ga at 1.82 Å (4 O), In at 2.10 Å (6 O)", "atoms_within_3.5_Å_of_the_moving_O_xyz": "O 0.00 0.00 0.00; Ga 0.04 1.21 1.36; In 0.48 -0.48 -1.98; F -2.23 1.21 0.42; Zn -2.58 -0.70 0.78; Zn -1.53 1.97 -1.24; O 1.09 2.54 0.53; O 0.00 -2.46 -1.40; O 0.99 0.30 2.71; Ga 1.73 2.06 -1.11; O 2.45 0.40 -1.53; Zn 0.09 -2.89 0.49; O 0.21 2.06 -2.24; O -1.74 -2.37 1.01; In 2.40 -1.01 1.78; O 1.08 -2.54 2.10", "imaginary_wavenumber_cm⁻¹": 128}, "end": {"it_is": "a fluoride ion", "its_anions": [{"atom": "F", "its_metals_(and_how_many_O_each_has)": "Zn at 2.03 Å (4 O), In at 2.41 Å (5 O), In at 2.43 Å (4 O), Zn at 2.46 Å (4 O)", "Bader_charge_e": -0.8}]}, "end_over_the_start_eV": {"r²SCAN": -0.49, "HSE06": -0.43, "DD-PBE0": -0.42, "HISS": -0.32, "HSE06, relaxed": -0.44}, "barrier_eV": {"r²SCAN": 0.73, "HSE06": 0.81, "DD-PBE0": 0.82, "HISS": 0.94, "HSE06, relaxed": 0.77}, "barrier's_range_across_methods": {"eV": 0.22, "percent_of_their_mean": 26}, "zero-point_change_eV": -0.04, "rates": {"100 °C": {"prefactor_THz": 61.0, "log10_of_the_rate_per_second": {"r²SCAN": 3.9, "HSE06": 2.8, "DD-PBE0": 2.6, "HISS": 1.0, "HSE06, relaxed": 3.3}, "range_in_decades": 2.9}, "250 °C": {"prefactor_THz": 54.0, "log10_of_the_rate_per_second": {"r²SCAN": 6.7, "HSE06": 5.9, "DD-PBE0": 5.8, "HISS": 4.6, "HSE06, relaxed": 6.3}, "range_in_decades": 2.1}, "400 °C": {"prefactor_THz": 51.0, "log10_of_the_rate_per_second": {"r²SCAN": 8.2, "HSE06": 7.6, "DD-PBE0": 7.5, "HISS": 6.6, "HSE06, relaxed": 7.9}, "range_in_decades": 1.6}}}], "barriers_of_the_other_hops_that_were_found,_in_r²SCAN_at_the_lower_cutoff_eV": [1.69, 1.83, 1.96, 2.58, 3.01, 3.4], "notes": ["While its hops were searched, it settled 0.74 eV under the first search's lowest form, in r²SCAN, and they start from there.", "r²SCAN's search also met a minimum 0.71 eV under the start, with the defect 4.6 Å away and 20 of the atoms moved by over 0.5 Å. That may be a gain of the film's own."]}], "note_on_the_runs": "A run of rough relaxations has up to four, with the time of all and the steps of the longest.", "run_times": ["rough r²SCAN relaxations of a search, in our DFT code, 15 runs (168 atoms): 311 to 2,698 s each on 4 vCPUs (AMD EPYC, AMD EPYC 9755, Intel Xeon).", "rough r²SCAN bands, with their saddles and descents, in our DFT code, 47 runs (168 atoms): 180 to 10,104 s each on 4 vCPUs (AMD EPYC, AMD EPYC 9755, Intel Xeon).", "r²SCAN saddle search and single point, in our DFT code (168 atoms): 324 s on 8 vCPUs (AMD EPYC 9755).", "single points in HSE06, DD-PBE0, HISS, with the search for lower states, in our DFT code, 2 runs (168 atoms): 41 to 47 s each on one H100.", "HSE06 saddle search and single point, in our DFT code (168 atoms): 43 s on one H100.", "r²SCAN relaxation and single point, in our DFT code (168 atoms): 329 s on 8 vCPUs (Intel Xeon 6975P-C).", "HSE06 relaxation and single point, in our DFT code (168 atoms): 24 s on one H100.", "the whole cell's rough r²SCAN force constants, by finite differences, in our DFT code, 2 runs (168 atoms): 210 to 218 s each on one H100."]}